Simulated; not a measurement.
{"formula": "Hf2Nb2Au", "space_group": "I4/mmm", "property": "orbital make-up of the electronic states", "method": {"name": "r²SCAN, with Löwdin's projections of the states", "program": "our DFT code", "known_error": "In our tests on 61 crystals, our DFT code and VASP agreed within 0.05 eV on a centre and 1 point on a share nine times in ten, but another choice of orbitals often changes a share by 10 to 60% of itself, and typically moves a centre by 0.1 eV, or by 0.3 for an early metal's d and 0.7 for a metal's p."}, "notes": ["Our DFT code projects the states on free atoms' orbitals, made orthogonal by Löwdin's method, and our own script averages over energy, so counts and shares are approximate.", "A shell's centre is the mean energy of the middle 80% of its filled states, over all its element's atoms, and its marks are the means around their 10% and 90% points. Its count includes its share of the bonds, so a formally empty shell has one too.", "Energies are from the Fermi level, and states are counted down to −12 eV, or −17 for Hf 5d and Nb 4d. A shell may have gaps between its marks, so its centre is a mean and needn't be a level. Weight in a distant band can pull a mark far out, and the centre too.", "Densities of states are of both spins, and are converged to about 5%, except beside narrow peaks and in dips. Those at the Fermi level are averaged over about 0.1 eV, so beside a steep edge they take in its tail.", "The rest of the states lies in shells that aren't named, such as most elements' outer s, or in no orbital, as between the atoms. Most metals' empty p shells aren't projected on, so their neighbours' counts and shares take in part of that weight.", "These states are calculated without spin–orbit coupling, which would split Au 5d and Hf 5d."], "structure": {"cell": {"a": 3.387, "c": 16.691}, "sites": [["Hf", "4e", 0, 0, 0.3977], ["Nb", "4e", 0, 0, 0.2047], ["Au", "2a", 0, 0, 0]], "relaxed_in": "r²SCAN", "starting_structure": "a guess, made by putting other elements into another crystal's structure, and relaxing or resizing it with learned potentials"}, "values": {"filled_shells": {"Hf 5d": {"electrons_per_atom": 3.0, "centre_eV": -2.03, "lower_mark_eV": -5.6, "upper_mark_eV": -0.4}, "Nb 4d": {"electrons_per_atom": 4.4, "centre_eV": -1.62, "lower_mark_eV": -3.1, "upper_mark_eV": -0.4}, "Au 5d": {"electrons_per_atom": 9.5, "centre_eV": -5.57, "lower_mark_eV": -6.2, "upper_mark_eV": -4.1}}, "states_at_the_fermi_level_per_eV_per_atom": 0.74, "mean_states_per_eV_per_atom_in_ranges_from_the_fermi_level": {"−1.5 to 0 eV": 1.13, "−0.3 to 0 eV": 0.83, "0 to 0.3 eV": 0.74, "0 to 1.5 eV": 0.69}, "shares_at_the_fermi_level_percent": {"Nb 4d": 43, "Hf 5d": 37, "Au 5d": 3, "the rest": 17}, "states_at_the_fermi_level_per_eV_per_atom_of_its_element": {"Hf 5d": 0.69, "Nb 4d": 0.8, "Au 5d": 0.1}}, "ground_state": {"method": "r²SCAN", "program": "our DFT code", "energy_above_hull_meV_per_atom": 3, "magnetic_order": "none"}, "notes_on_the_results": {"notes": ["Within 1.5 eV of the Fermi level the density of states, per eV and atom and averaged over about 0.1 eV, is highest (1.61) at −1.15 eV. It stays above half of that from −1.53 to −0.12 eV, which reaches beyond those 1.5 eV. Within 1.5 eV of the Fermi level it is lowest (0.42) at +1.30 eV."]}, "run_times": {"this_property": ["Our DFT code, r²SCAN single point with density of states (5 atoms, 11×11×11 k-mesh, 20×20×20 k-mesh for the density of states): 17 s on 16 vCPUs (AMD EPYC)."]}}